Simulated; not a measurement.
{"what": "One Ar atom of 50 eV hits a monolayer of MoS₂, at 75° from the normal, as an ion from a plasma would", "aimed_at": "point 1 of an evenly scattered sequence, travelling at 198° from the x axis", "series": "Other records change one of the energy, the projectile, the angle, the aim and the surface.", "method": "Born–Oppenheimer dynamics on r²SCAN forces from plane-wave PAW DFT in VASP, at a cutoff of 400 eV, with the PAW files S_GW, Mo_sv_GW and Ar_GW, the Γ point, Gaussian smearing of 0.08 eV and no dipole correction. Our script moved the atoms by velocity Verlet, with a varying time step. The slab was relaxed in r²SCAN, to forces of 0.01 eV/Å, and starts at rest, with no thermal or zero-point motion. The Ar arrives as a neutral atom with 50 eV far from the surface, and stands for an ion that has been neutralised on its way in. Atoms over 7.1 Å to the side of the first contact have a weak friction, which takes up what would have spread sideways, unless the projectile has touched them or they're off their sites. Spin-polarised states are tried as atoms come loose. They're also tried every 70 steps while a bond is broken. If a trial's state is lower, and the atom or group that gains the moment is loose, that gets the difference back as motion, having been pulled back by too high a state. Otherwise the difference is lost. Whatever comes clear of the slab is taken out of the cell, and its energy is corrected for the rest of its way by calculating it and the slab apart. The run ends 60 fs after the last atom had 1 eV or was on its way out, or at a limit of time or steps. It goes on for up to 510 fs after the hardest collision while a halogen, or a projectile heavier than He, is driven in and most of the energy is potential, since it may then rebound. If a bond has changed, or the slab has gained or lost an atom, it's then relaxed with its back held, which is a sudden quench.", "surface": "The sheet has the bulk crystal's lattice, and hangs free. For this impact it was repeated sideways, to 2.25 times the area. The cell is Mo₃₆S₇₂, over 314 Å², and 3.1 Å thick.", "known_errors": "This is one trajectory, and no yield or mean. The first collision changes smoothly with the aim and the energy, but what leaves and what damage stays can change wholly with a shift of a few tenths of an Å, as a real surface's vibrations would bring. The surface is undamaged, where one under a plasma is soon disordered. The electrons stay in their ground state, so an ion's neutralisation energy and any heating of the electrons are left out. The usual cells' sizes and frictions were tested with the learned potential NEP89 and a ZBL repulsion, on 780 impacts of Ar at 25 to 75 eV on 13 surfaces, against cells of about 800 to 1,500 atoms, which for the amorphous ones were wider but no deeper. The projectile's fate was the same in 97%, and the energy that it kept differed by a mean 0.4% of the impact's. Where either cell lost an atom off its top, both lost as many in about 70%. The counts of broken bonds differed by 28% of their mean. The sheet has no substrate, which would stiffen it, and could catch or send back what passes through. This sort of impact hasn't been checked against measurements.", "depths": "Depths count down from the host's top, which is the highest atom of its own elements in the slab at rest, outside any loose molecule, and are negative above that. Bonds are judged by distance.", "first_atoms_near_the_line_of_flight_in_r²SCAN": [{"atom": "S", "depth_Å": 0.0, "off_the_line_by_Å": 1.18, "bonded_to": "3 Mo", "its_shortest_bond_Å": 2.4, "Bader_charge_e": -0.65}, {"atom": "S", "depth_Å": 0.0, "off_the_line_by_Å": 0.63, "bonded_to": "3 Mo", "its_shortest_bond_Å": 2.4, "Bader_charge_e": -0.65}, {"atom": "S", "depth_Å": 0.0, "off_the_line_by_Å": 1.61, "bonded_to": "3 Mo", "its_shortest_bond_Å": 2.4, "Bader_charge_e": -0.65}, {"atom": "S", "depth_Å": 0.0, "off_the_line_by_Å": 1.59, "bonded_to": "3 Mo", "its_shortest_bond_Å": 2.4, "Bader_charge_e": -0.65}], "outcome_in_r²SCAN": "The Ar is reflected, and keeps 45.22 eV (90.4% of its energy). Nothing else leaves within 227 fs. No bond is left broken or new.", "the_trajectory_in_r²SCAN": {"fs": 227, "steps": 172, "the_projectile's_greatest_depth_Å": -1.71, "its_closest_approaches_Å": {"S": 1.88}, "what_came_clear": [{"what": "Ar", "through": "the top", "clear_after_fs": 126, "kinetic_energy_far_away_eV": 45.22, "degrees_from_the_normal": 73, "turned_by_degrees": 32, "cost_of_the_rest_of_its_way_when_taken_out_eV": 0.02}], "greatest_kinetic_energy_of_one_of_the_slab's_atoms_eV": {"S": {"in_the_trajectory": 2.4, "from_a_head-on_collision_of_two_free_atoms": 49.4}, "Mo": {"in_the_trajectory": 0.88, "from_a_head-on_collision_of_two_free_atoms": 41.51}}, "where_the_energy_is_at_the_end_eV": {"the_motion_of_all_that_left": 45.22, "the_motion_of_all_that_stayed": 2.35, "potential_energy": 2.31, "taken_up_by_friction": 0.53, "lost_by_the_total's_error": -0.41}, "some_steps": {"columns": ["fs", "the projectile's depth, Å", "its kinetic energy, eV", "its nearest atom, Å", "the slab's kinetic energy, eV", "the potential energy, eV"], "rows": [[0.8, -3.64, 50.02, "S 3.77", 0.0, -0.02], [5.0, -3.47, 50.0, "S 3.49", 0.0, 0.0], [9.2, -3.3, 49.99, "S 3.33", 0.0, 0.02], [13.4, -3.13, 49.99, "S 3.29", 0.0, 0.02], [17.6, -2.97, 49.99, "S 3.37", 0.0, 0.03], [21.8, -2.8, 49.89, "S 3.00", 0.0, 0.14], [25.9, -2.64, 49.63, "S 2.74", 0.01, 0.4], [30.1, -2.48, 49.43, "S 2.63", 0.02, 0.61], [55.6, -1.76, 46.54, "S 2.13", 0.26, 3.38], [61.7, -1.71, 42.85, "S 1.88", 1.25, 6.12], [73.4, -1.89, 44.66, "S 2.48", 1.8, 3.77], [95.6, -2.69, 45.03, "S 3.29", 3.43, 1.86], [122.0, -3.84, 45.22, "S 3.97", 1.91, 3.19], [165.6, null, null, null, 3.4, 1.52], [205.8, null, null, null, 2.03, 2.73]]}}, "the_hardest_collision": {"about": "The step with the greatest force on the projectile, before anything had left. Its potential energy counts from the slab at rest and the projectile far away, and is a single point in each method on r²SCAN's structures.", "fs": 61.7, "depth_Å": -1.71, "nearest_atom": "S", "distance_Å": 1.88, "r²SCAN_force_eV_per_Å": 14.7, "the_projectile's_kinetic_energy_eV": 42.85, "potential_energy_eV": {"r²SCAN": 6.12, "r²SCAN+rVV10": 5.98, "PBEsol": 5.58, "RPBE": 6.43}, "the_methods'_spread": "0.85 eV, which is 2% of the impact's energy"}, "starting_structure": {"about": "36 atoms at and beneath the first contact, relaxed in r²SCAN. All places are in Cartesian Å, with x and y from the aim, and z from the host's top. The line of flight crosses x = y = 0 at z = 2.00.", "cell": [[-19.039, 0.0, 0.0], [-9.52, -16.488, 0.0], [0.0, 0.0, 17.1]], "r²SCAN_gap_on_these_k-points_eV": 1.78, "atoms": ["S 1.84 1.34 0.00", "S 0.26 -1.41 0.00", "S 3.43 -1.41 0.00", "S -1.33 1.34 0.00", "S 5.02 1.34 0.00", "S 0.26 4.08 0.00", "S 3.43 4.08 0.00", "S 1.84 -4.16 0.00", "S -2.92 -1.41 0.00", "S 6.60 -1.41 0.00", "S -1.33 -4.16 0.00", "S 5.02 -4.16 0.00", "S -2.92 4.08 0.00", "S 6.60 4.08 0.00", "Mo 1.84 -0.50 -1.56", "Mo 0.26 2.25 -1.56", "Mo 3.43 2.25 -1.56", "Mo -1.33 -0.50 -1.56", "Mo 5.02 -0.50 -1.56", "Mo 0.26 -3.25 -1.56", "Mo 3.43 -3.25 -1.56", "Mo 1.84 5.00 -1.56", "Mo -2.92 2.25 -1.56", "Mo 6.60 2.25 -1.56", "Mo -1.33 5.00 -1.56", "Mo 5.02 5.00 -1.56", "S 1.84 1.33 -3.11", "S 0.26 -1.41 -3.11", "S 3.43 -1.41 -3.11", "S -1.33 1.33 -3.11", "S 5.02 1.33 -3.11", "S 0.26 4.08 -3.11", "S 3.43 4.08 -3.11", "S 1.84 -4.16 -3.11", "S -2.92 -1.41 -3.11", "S 6.60 -1.41 -3.11"]}, "run_times": ["r²SCAN relaxation in VASP (108 atoms): 1,553 s on 32 vCPUs (AMD EPYC).", "single points of a free atom or molecule in VASP, in several spin states (r²SCAN) (1 atoms): 32 s on 16 vCPUs (AMD EPYC).", "a leg of a r²SCAN trajectory in VASP, 3 runs (109 atoms): 1,200 to 7,362 s each on 32 vCPUs (AMD EPYC).", "single points in VASP (r²SCAN, r²SCAN+rVV10, PBEsol, RPBE), 2 runs (108 to 109 atoms): 435 to 1,070 s each on 32 vCPUs (AMD EPYC, Intel Xeon).", "single points of a free atom or molecule in VASP, in several spin states (r²SCAN, r²SCAN+rVV10, PBEsol, RPBE) (1 atoms): 54 s on 16 vCPUs (AMD EPYC).", "r²SCAN single point in VASP, with Bader's charges by critic2 (108 atoms): 309 s on 32 vCPUs (AMD EPYC)."]}